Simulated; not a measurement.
{"material": "amorphous Si₈₆Ta₁₄ oxide", "family": "silicate, aluminate and oxynitride glasses", "design": {"Al": 0, "Mg": 0, "Sr": 0, "La": 0, "Y": 0, "Sc": 0, "Ta": 14, "Ti": 0, "nitrogen": 0}, "nominal_atomic_percent": {"Si": 28.01, "Ta": 4.56, "O": 67.43}, "method": "One small cell of this glass, which a learned potential quenched from the melt. r²SCAN in the DFT code relaxed the atoms without spin, in a cell whose volume the potential had set, and HSE06 was run on the result. A gap lies between a cell's highest filled and lowest empty levels at Γ, so tail and defect states count. The formation energy is from the elements' crystals and O₂ and N₂ molecules, with no correction. The quench is many orders of magnitude faster than any real melt's, and the glass has no hydrogen or pores, so a deposited film may be denser or lighter. This composition may crystallise or unmix when it is really melted.", "check_against_measurements": "None of these values has been checked against measurements.", "atoms_in_the_cell": {"O": 56, "Si": 23, "Ta": 4}, "shows_crystalline_order": false, "formation_energy_ev_per_atom": -2.911, "r2scan_gap_ev": 4.041, "hse06_gap_ev": 5.213, "relaxation": {"converged": true, "steps": 7, "energy_change_ev": -0.176, "largest_force_left_ev_per_angstrom": 0.014}, "structure_from_the_learned_potential": {"cubic_cell_side_angstrom": 10.877, "positions_angstrom": {"O": [[5.418, 0.068, 1.564], [3.905, 4.76, 6.057], [2.655, 10.189, 7.575], [9.773, 0.035, 10.587], [4.716, 9.225, 8.992], [6.396, 1.204, 8.651], [8.936, 2.427, 9.723], [3.227, 4.622, 1.115], [10.704, 8.424, 10.058], [5.551, 6.529, 1.929], [9.105, 8.837, 1.19], [8.43, 4.717, 8.565], [0.77, 8.584, 6.786], [7.562, 1.113, 0.586], [0.348, 0.406, 7.424], [6.171, 2.449, 2.425], [9.733, 2.684, 7.244], [6.232, 8.061, 10.761], [6.63, 9.746, 7.378], [3.3, 2.436, 2.75], [9.685, 0.75, 5.33], [5.734, 8.81, 3.289], [9.799, 4.054, 3.113], [4.353, 6.329, 10.46], [0.211, 1.527, 3.377], [10.241, 9.801, 3.39], [9.86, 2.211, 1.233], [7.256, 6.584, 3.869], [2.764, 4.857, 3.707], [8.217, 9.059, 9.492], [4.144, 2.354, 8.162], [2.283, 6.76, 5.511], [0.818, 8.594, 1.567], [10.876, 4.079, 9.159], [4.647, 6.665, 4.352], [6.851, 5.505, 10.673], [6.611, 6.653, 8.352], [7.657, 3.754, 4.483], [4.261, 0.139, 3.869], [2.64, 1.813, 5.315], [6.85, 1.373, 6.105], [6.913, 0.302, 3.722], [1.765, 3.569, 7.267], [2.328, 9.118, 10.109], [9.904, 7.084, 3.009], [5.988, 3.936, 8.779], [1.767, 6.683, 0.097], [2.925, 7.636, 7.947], [2.526, 4.743, 9.432], [9.594, 5.774, 5.56], [1.201, 10.526, 5.11], [4.889, 2.557, 4.848], [8.672, 0.349, 7.706], [1.123, 3.534, 2.007], [5.262, 2.196, 10.733], [0.925, 6.04, 7.682]], "Si": [[6.978, 5.2, 9.067], [1.69, 7.246, 6.944], [5.612, 10.41, 3.102], [9.421, 9.32, 10.536], [6.085, 1.496, 1.101], [2.954, 5.597, 10.732], [5.842, 7.181, 3.379], [3.41, 5.796, 4.869], [9.842, 1.093, 6.916], [2.626, 3.888, 2.4], [5.76, 6.605, 0.352], [3.153, 9.075, 8.687], [9.474, 3.482, 8.648], [1.263, 10.148, 6.704], [9.048, 1.436, 0.097], [5.482, 2.429, 9.133], [3.714, 1.642, 4.086], [10.643, 2.833, 2.484], [1.282, 4.651, 8.404], [7.092, 0.431, 7.402], [10.784, 0.191, 4.253], [10.231, 8.532, 2.35], [1.214, 8.209, 0.021]], "Ta": [[8.952, 5.601, 3.972], [6.5, 8.498, 8.887], [6.748, 2.197, 4.328], [3.394, 3.026, 6.587]]}}, "structure_relaxed_by_dft": {"cubic_cell_side_angstrom": 10.877, "positions_angstrom": {"O": [[5.382, 0.065, 1.517], [3.888, 4.808, 6.022], [2.647, 10.139, 7.614], [9.771, 0.051, 10.655], [4.719, 9.135, 8.972], [6.433, 1.241, 8.608], [8.965, 2.437, 9.773], [3.223, 4.636, 1.098], [10.711, 8.471, 10.072], [5.555, 6.538, 1.922], [9.111, 8.827, 1.226], [8.465, 4.719, 8.597], [0.748, 8.563, 6.806], [7.517, 1.113, 0.558], [0.349, 0.375, 7.459], [6.136, 2.447, 2.393], [9.766, 2.679, 7.281], [6.264, 8.059, 10.743], [6.638, 9.769, 7.391], [3.29, 2.464, 2.74], [9.756, 0.782, 5.33], [5.728, 8.829, 3.251], [9.938, 4.013, 3.316], [4.339, 6.358, 10.46], [0.312, 1.473, 3.362], [10.274, 9.781, 3.419], [9.749, 2.22, 1.361], [7.224, 6.603, 3.91], [2.721, 4.875, 3.676], [8.227, 9.087, 9.517], [4.199, 2.364, 8.072], [2.233, 6.763, 5.497], [0.811, 8.527, 1.593], [0.034, 4.064, 9.196], [4.592, 6.718, 4.315], [6.837, 5.503, 10.676], [6.661, 6.666, 8.359], [7.625, 3.777, 4.374], [4.282, 0.178, 3.841], [2.664, 1.85, 5.305], [6.91, 1.383, 6.049], [6.922, 0.326, 3.652], [1.767, 3.558, 7.265], [2.348, 9.066, 10.14], [9.867, 7.071, 3.073], [6.011, 3.96, 8.754], [1.717, 6.651, 0.054], [2.88, 7.586, 7.961], [2.562, 4.751, 9.395], [9.455, 5.754, 5.596], [1.234, 10.498, 5.149], [4.884, 2.592, 4.843], [8.681, 0.353, 7.684], [1.103, 3.519, 1.932], [5.245, 2.212, 10.683], [0.885, 6.004, 7.655]], "Si": [[7.009, 5.205, 9.081], [1.658, 7.228, 6.945], [5.628, 10.427, 3.055], [9.421, 9.336, 10.584], [6.041, 1.496, 1.067], [2.939, 5.612, 10.716], [5.836, 7.198, 3.376], [3.367, 5.831, 4.822], [9.872, 1.092, 6.924], [2.589, 3.897, 2.374], [5.754, 6.615, 0.344], [3.15, 9.011, 8.712], [9.499, 3.474, 8.68], [1.262, 10.119, 6.742], [9.032, 1.44, 0.157], [5.504, 2.452, 9.094], [3.722, 1.664, 4.061], [10.668, 2.805, 2.547], [1.291, 4.646, 8.407], [7.109, 0.446, 7.358], [10.836, 0.166, 4.264], [10.227, 8.498, 2.392], [1.2, 8.194, 0.042]], "Ta": [[8.904, 5.552, 3.99], [6.53, 8.498, 8.886], [6.718, 2.21, 4.284], [3.398, 3.083, 6.55]]}}, "run_times": ["a learned potential's quench at 7 K/ps in LAMMPS, 4 melts to a run, 4 runs (399 atoms): 4,587 to 4,644 s each on 4 vCPUs (Intel Xeon).", "a learned potential's quench of 6 small cells in LAMMPS (80 atoms): 225 s on 4 vCPUs (AMD EPYC).", "r²SCAN relaxation, 6 runs (79 to 83 atoms): 28 to 91 s each on 16 vCPUs (AMD EPYC, Intel Xeon).", "r²SCAN single point, 6 runs (79 to 83 atoms): 7 to 15 s each on 16 vCPUs (AMD EPYC, Intel Xeon).", "HSE06 single point, 6 runs (79 to 83 atoms): 14 to 25 s each on 16 vCPUs (AMD EPYC, Intel Xeon)."]}